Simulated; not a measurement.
{"formula": "NaYSiS4", "space_group": "P2_1", "property": "Bader charges", "method": {"name": "r²SCAN, with Bader's analysis of the density", "program": "our DFT code", "known_error": "In our tests on over 100 crystals, our DFT code's and VASP's mean charges of an element differed by 0.01 e in the median, and by about 0.3 e at most, in perchlorates, where our DFT code's match a calculation with all the electrons."}, "notes": ["A Bader charge is not an oxidation state: in a salt it's usually smaller, and in an alloy it also counts how the atoms share the space.", "Our own script averages the atoms' charges, and gives any maximum of the density on a bond between two like atoms of a non-metal or metalloid to those atoms.", "The remaining notes are on the crystal's structure and ground state.", "The gap in r²SCAN is typically 20 to 30% too narrow, by our tests."], "values": {"mean_charges_e": {"Na": 0.89, "Y": 2.05, "Si": 2.71, "S": -1.41}, "mean_basin_volumes_Å3": {"Na": 10.3, "Y": 14.6, "Si": 5.3, "S": 32.0}}, "structure": {"cell": {"a": 6.387, "b": 6.608, "c": 7.822, "beta": 106.34}, "sites": [["Na", "2a", 0.2365, 0, 0.4375], ["Y", "2a", 0.2742, 0.9744, 0.9472], ["Si", "2a", 0.268, 0.4375, 0.1875], ["S", "2a", 0.0642, 0.4219, 0.3548], ["S", "2a", 0.0794, 0.3846, 0.9203], ["S", "2a", 0.466, 0.7023, 0.2225], ["S", "2a", 0.4882, 0.7085, 0.7579]], "relaxed_in": "r²SCAN", "starting_structure": "a guess, made by putting other elements into another crystal's structure, and relaxing or resizing it with learned potentials"}, "ground_state": {"method": "r²SCAN", "program": "our DFT code", "energy_above_hull_meV_per_atom": 0, "magnetic_order": "none"}, "run_times": {"this_property": ["Our DFT code, r²SCAN single point with Bader charges (14 atoms, 120 k-points): 48 s on 4 vCPUs (Intel Xeon)."]}}